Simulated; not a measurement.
{"material": "P-3m1 HfSe₂(0001) on I4/mmm Sr₃Ti₂O₇(001)", "family": "junctions of semiconductors and insulators", "design": {"substrate": "Sr3Ti2O7", "film": "HfSe2", "fit": 1}, "method": "One abrupt interface between two stoichiometric slabs in vacuum, at 0 K, with the film strained to the substrate. Indices are on the axes of each space group's standard setting. Each crystal was relaxed beforehand in r²SCAN+rVV10 in VASP. The learned potential PET-MAD ranked its faces and endings, and with D3 chose the arrangement, and but for magnetic metals and some other magnets set the film's thinning and inner displacements and each slab's far face, which DFT holds as they are. r²SCAN+rVV10 in our DFT code (PAW, 480 eV, dipole correction) relaxed up to 6 Å on each side of the interface, and the same atoms of each slab alone, for up to three pairs of endings. The values are those of the pair with the highest work of separation less the cost of its two cuts, which is the potential's less what the bare slabs gain in DFT. Band edges are those of the unstrained bulk crystals in HSE06, plus any spin–orbit shift from r²SCAN in VASP, lined up by the atoms' potentials in each slab's middle, and followed to the interface along any field there.", "check_against_measurements": {"summary": "The valence offsets were compared with published measurements on 103 pairs, whatever face was measured, and the conduction offsets on 40, many of them derived from measured gaps. They were 0.91 and 0.93 eV off (root mean square). Half of the valence offsets were within 0.38 eV, but 19 missed by over 1 eV, and the worst by 3.9 eV. Sorted afterwards, those with a face that is said to be made neutral by a partly filled plane, or with a warning of a field, did no better than predicting no change, and those with a gap of over 6 eV were about 1.2 eV off. The work and the dipole are unchecked. About a fifth of the library was added after this comparison: most of its magnets, ordered alloys and semimetals, every crystal of over 24 atoms, and those with Pr, Nd or a noble gas.", "properties": {"valence offset": {"bar": "missed, with a mean error in a change of 0.92 eV, against a bar of 0.35 and 1.76 for predicting no change", "least_change_taken_as_resolved": "0.95 eV"}, "conduction offset": {"bar": "missed, with a mean error in a change of 0.70 eV, against a bar of 0.35 and 1.42 for predicting no change", "least_change_taken_as_resolved": "0.95 eV"}}}, "known_limit": "Our DFT code often warns that a k-mesh, which is shifted off Γ, lacks the crystal's symmetry. For 107 bulk crystals with that warning, the HSE06 gaps were within 0.1 eV of VASP's. Its effect on the slabs is untested.", "warnings": ["Nothing tests how far the two crystals would react in time, or whether this interface could be grown. Other faces, endings or oxygen contents can give very different values."], "caution": "Some of these results are doubtful; see the notes after them.", "substrate": {"formula": "Sr3Ti2O7", "space_group": "I4/mmm", "lattice_lengths_A": [3.896, 3.896, 20.329], "face": "(001)", "cells_in_the_ending": 1, "outer_planes_before_relaxing": "SrO, TiO₂ at 2.0 Å", "on_the_relaxed_bare_face": "each element's outermost atom lies at a depth of 0.0 Å for O, 0.2 Å for Sr and 1.9 Å for Ti", "hse06_gap_eV": 3.45, "r2scan_rvv10_gap_without_spin_orbit_coupling_eV": 2.35, "spin_orbit_coupling_included": true, "bare_ionisation_energy_eV": 4.76, "bare_electron_affinity_eV": 1.31}, "film": {"formula": "HfSe2", "space_group": "P-3m1", "lattice_lengths_A": [3.755, 3.755, 6.19], "face": "(0001)", "cells_in_the_ending": 1, "outer_planes_before_relaxing": "Se, Hf at 1.6 Å", "on_the_relaxed_bare_face": "each element's outermost atom lies at a depth of 0.0 Å for Se and 1.5 Å for Hf", "note": "The lattice lengths are the unstrained crystal's, and the bare levels the strained film's.", "hse06_gap_eV": 1.0, "r2scan_rvv10_gap_without_spin_orbit_coupling_eV": 0.78, "spin_orbit_coupling_included": true, "bare_ionisation_energy_eV": 5.95, "bare_electron_affinity_eV": 4.95}, "fit": "6 cells of HfSe₂(0001) on 5 of Sr₃Ti₂O₇(001), with [11-20] along [010], in 75.9 Å² and 192 atoms; the film is strained by +3.8% and −0.1% in the plane and −1.1% along its normal", "values": {"valence_offset_eV": -0.18, "conduction_offset_eV": -2.64, "work_of_separation_J_per_m2": 0.37, "shortest_distance_across_A": 3.14, "interface_dipole_eV": 1.01, "alignment": "staggered (type II), with the lower conduction edge in HfSe₂ and the higher valence edge in Sr₃Ti₂O₇"}, "standard_errors": {"valence_offset_eV": 0.2, "conduction_offset_eV": 0.2, "interface_dipole_eV": 0.2}, "definitions": {"valence_offset_eV": "The film's valence edge less the substrate's.", "conduction_offset_eV": "The film's conduction edge less the substrate's.", "work_of_separation_J_per_m2": "The energy to part the interface into two relaxed slabs, with the film still strained.", "shortest_distance_across_A": "The shortest distance between an atom of the substrate and one of the film.", "interface_dipole_eV": "How far joining raises the film's levels against the substrate's, from where a common vacuum level puts them.", "standard_errors": "Rough allowances for tied endings, a field in a slab, charge in r²SCAN's bands or a semimetal's gap on the k-mesh. They aren't statistical, and leave out the method's own error."}, "search": ["the learned potential PET-MAD, with D3's dispersion, relaxed 32 placings, and has a work of separation of 0.65 J/m² for this one", "Sr₃Ti₂O₇ ends, before relaxing and in one cell of its face, in SrO, TiO₂ at 2.0 Å", "HfSe₂ ends, before relaxing and in one cell of its face, in Se, Hf at 1.6 Å"], "other_endings": [], "bonding": "shortest distance across 3.14 Å (Se–O, the film's atom first); contacts within 1.17 times their covalent radii and 0.7 Å of both atoms' shortest: Se–Sr 6.6 per nm² at 3.32–3.54 Å", "structure": {"cell_A": [[3.896, 0.0, 0.0], [0.0, 19.48, 0.0], [0.0, 0.0, 56.0]], "symbols": "O Sr Ti O O Sr O O O Ti Sr O O Sr Ti O O Sr O O O Ti Sr O O Sr Ti O O Sr O O O Ti Sr O O Sr Ti O O Sr O O O Ti Sr O O Sr Ti O O Sr O O O Ti Sr O O Sr Ti O O Sr O O O Ti Sr O O Sr Ti O O Sr O O O Ti Sr O O Sr Ti O O Sr O O O Ti Sr O O Sr Ti O O Sr O O O Ti Sr O O Sr Ti O O Sr O O O Ti Sr O Se Hf Se Se Hf Se Se Hf Se Se Hf Se Se Hf Se Se Hf Se Se Hf Se Se Hf Se Se Hf Se Se Hf Se Se Hf Se Se Hf Se Se Hf Se Se Hf Se Se Hf Se Se Hf Se Se Hf Se Se Hf Se Se Hf Se Se Hf Se Se Hf Se Se Hf Se Se Hf Se Se Hf Se", "substrate_atoms": 120, "positions_from_the_learned_potential_A": [[3.89, 3.89, 6.78], [1.96, 1.95, 6.98], [0.01, 0.0, 8.69], [3.89, 1.95, 8.73], [1.95, 3.89, 8.73], [1.95, 1.95, 10.71], [3.89, 19.48, 10.7], [0.0, 1.95, 12.64], [1.95, 0.0, 12.64], [0.0, 0.0, 12.67], [1.95, 1.95, 14.44], [0.0, 0.0, 14.62], [1.95, 1.95, 16.91], [0.0, 0.0, 17.1], [1.95, 1.95, 18.87], [1.95, 3.9, 18.9], [3.9, 1.95, 18.9], [0.0, 0.0, 20.85], [1.94, 1.95, 20.81], [1.95, 0.0, 22.79], [3.89, 1.95, 22.79], [1.95, 1.95, 22.86], [3.88, 0.0, 24.61], [1.92, 1.93, 24.72], [3.89, 7.79, 6.78], [1.96, 5.85, 6.98], [0.01, 3.9, 8.69], [3.89, 5.84, 8.73], [1.95, 7.79, 8.73], [1.95, 5.85, 10.71], [3.89, 3.89, 10.7], [0.0, 5.84, 12.64], [1.95, 3.9, 12.64], [0.0, 3.9, 12.67], [1.95, 5.84, 14.44], [0.0, 3.9, 14.62], [1.95, 5.84, 16.91], [0.0, 3.9, 17.1], [1.95, 5.84, 18.87], [1.95, 7.79, 18.9], [3.9, 5.84, 18.9], [0.0, 3.9, 20.85], [1.96, 5.84, 20.82], [1.95, 3.9, 22.8], [0.01, 5.84, 22.8], [1.96, 5.85, 22.86], [0.01, 3.9, 24.62], [1.99, 5.84, 24.73], [3.89, 11.68, 6.78], [1.96, 9.74, 6.98], [0.01, 7.79, 8.69], [3.89, 9.74, 8.73], [1.95, 11.69, 8.73], [1.95, 9.74, 10.71], [3.89, 7.79, 10.7], [0.0, 9.74, 12.64], [1.95, 7.79, 12.64], [0.0, 7.79, 12.67], [1.95, 9.74, 14.44], [0.0, 7.79, 14.62], [1.95, 9.74, 16.91], [0.0, 7.79, 17.1], [1.95, 9.74, 18.87], [1.95, 11.69, 18.9], [3.9, 9.74, 18.9], [0.01, 7.8, 20.86], [1.94, 9.74, 20.81], [1.95, 7.79, 22.8], [3.89, 9.74, 22.79], [1.95, 9.75, 22.86], [0.01, 7.8, 24.63], [1.91, 9.75, 24.72], [3.89, 15.58, 6.78], [1.96, 13.64, 6.98], [0.01, 11.69, 8.69], [3.89, 13.63, 8.73], [1.95, 15.58, 8.73], [1.95, 13.64, 10.71], [3.89, 11.69, 10.7], [0.0, 13.64, 12.64], [1.95, 11.69, 12.64], [0.0, 11.69, 12.67], [1.95, 13.64, 14.44], [0.0, 11.69, 14.62], [1.95, 13.64, 16.91], [0.0, 11.69, 17.1], [1.95, 13.64, 18.87], [1.95, 15.58, 18.9], [3.9, 13.64, 18.9], [3.89, 11.69, 20.85], [1.95, 13.63, 20.81], [1.95, 11.69, 22.79], [0.01, 13.63, 22.79], [1.95, 13.64, 22.85], [3.89, 11.7, 24.62], [1.97, 13.65, 24.72], [3.89, 19.48, 6.78], [1.96, 17.54, 6.98], [0.01, 15.59, 8.69], [3.89, 17.53, 8.73], [1.95, 19.48, 8.73], [1.95, 17.53, 10.71], [3.89, 15.58, 10.7], [0.0, 17.53, 12.64], [1.95, 15.58, 12.64], [0.0, 15.58, 12.67], [1.95, 17.53, 14.44], [0.0, 15.58, 14.62], [1.95, 17.53, 16.91], [0.0, 15.58, 17.1], [1.95, 17.53, 18.87], [1.95, 19.48, 18.9], [3.9, 17.53, 18.9], [3.89, 15.59, 20.85], [1.95, 17.54, 20.81], [1.95, 15.58, 22.77], [0.01, 17.54, 22.78], [1.94, 17.54, 22.85], [3.89, 15.59, 24.6], [1.97, 17.52, 24.71], [3.05, 13.61, 49.22], [1.1, 14.67, 47.7], [1.1, 12.49, 46.18], [3.05, 13.54, 43.08], [1.11, 14.61, 41.55], [1.1, 12.43, 40.03], [3.05, 13.54, 36.96], [1.11, 14.61, 35.43], [1.1, 12.43, 33.91], [3.04, 13.47, 30.8], [1.09, 14.53, 29.3], [1.1, 12.35, 27.76], [1.1, 10.37, 49.22], [3.05, 11.42, 47.7], [3.05, 9.24, 46.18], [1.11, 10.3, 43.08], [3.05, 11.36, 41.55], [3.05, 9.18, 40.03], [1.11, 10.3, 36.96], [3.05, 11.36, 35.43], [3.05, 9.18, 33.91], [1.1, 10.23, 30.82], [3.05, 11.27, 29.31], [3.06, 9.11, 27.75], [3.05, 7.12, 49.22], [1.1, 8.18, 47.7], [1.1, 6.0, 46.18], [3.05, 7.05, 43.08], [1.11, 8.12, 41.55], [1.1, 5.93, 40.03], [3.05, 7.05, 36.96], [1.11, 8.12, 35.43], [1.1, 5.93, 33.91], [3.04, 6.99, 30.83], [1.1, 8.03, 29.32], [1.08, 5.88, 27.75], [1.1, 3.87, 49.22], [3.05, 4.93, 47.7], [3.05, 2.75, 46.18], [1.11, 3.8, 43.08], [3.05, 4.87, 41.55], [3.05, 2.69, 40.03], [1.11, 3.8, 36.96], [3.05, 4.87, 35.43], [3.05, 2.69, 33.91], [1.09, 3.75, 30.81], [3.04, 4.82, 29.31], [3.05, 2.65, 27.74], [3.05, 0.63, 49.22], [1.1, 1.68, 47.7], [1.1, 18.98, 46.18], [3.05, 0.56, 43.08], [1.11, 1.62, 41.55], [1.1, 18.92, 40.03], [3.05, 0.56, 36.96], [1.11, 1.62, 35.43], [1.1, 18.92, 33.91], [3.05, 0.51, 30.78], [1.09, 1.59, 29.29], [1.11, 18.87, 27.74], [1.1, 16.86, 49.22], [3.05, 17.92, 47.7], [3.05, 15.74, 46.18], [1.11, 16.79, 43.08], [3.05, 17.86, 41.55], [3.05, 15.67, 40.03], [1.11, 16.79, 36.96], [3.05, 17.86, 35.43], [3.05, 15.67, 33.91], [1.1, 16.74, 30.78], [3.06, 17.81, 29.28], [3.03, 15.6, 27.76]], "relaxed_positions_A": [[3.89, 3.89, 6.78], [1.96, 1.95, 6.98], [0.01, 0.0, 8.69], [3.89, 1.95, 8.73], [1.95, 3.89, 8.73], [1.95, 1.95, 10.71], [3.89, 19.48, 10.7], [0.0, 1.95, 12.64], [1.95, 0.0, 12.64], [0.0, 0.0, 12.67], [1.95, 1.95, 14.44], [0.0, 0.0, 14.62], [1.95, 1.95, 16.91], [0.0, 0.0, 17.1], [1.95, 1.95, 18.87], [1.95, 3.9, 18.9], [3.9, 1.95, 18.9], [-0.0, -0.0, 20.84], [1.94, 1.95, 20.84], [1.95, 0.0, 22.79], [3.89, 1.95, 22.8], [1.95, 1.95, 22.85], [3.89, 0.0, 24.58], [1.92, 1.94, 24.75], [3.89, 7.79, 6.78], [1.96, 5.85, 6.98], [0.01, 3.9, 8.69], [3.89, 5.84, 8.73], [1.95, 7.79, 8.73], [1.95, 5.85, 10.71], [3.89, 3.89, 10.7], [0.0, 5.84, 12.64], [1.95, 3.9, 12.64], [0.0, 3.9, 12.67], [1.95, 5.84, 14.44], [0.0, 3.9, 14.62], [1.95, 5.84, 16.91], [0.0, 3.9, 17.1], [1.95, 5.84, 18.87], [1.95, 7.79, 18.9], [3.9, 5.84, 18.9], [0.0, 3.89, 20.84], [1.96, 5.84, 20.84], [1.95, 3.9, 22.8], [0.01, 5.85, 22.81], [1.95, 5.85, 22.84], [0.0, 3.9, 24.59], [1.98, 5.84, 24.75], [3.89, 11.68, 6.78], [1.96, 9.74, 6.98], [0.01, 7.79, 8.69], [3.89, 9.74, 8.73], [1.95, 11.69, 8.73], [1.95, 9.74, 10.71], [3.89, 7.79, 10.7], [0.0, 9.74, 12.64], [1.95, 7.79, 12.64], [0.0, 7.79, 12.67], [1.95, 9.74, 14.44], [0.0, 7.79, 14.62], [1.95, 9.74, 16.91], [0.0, 7.79, 17.1], [1.95, 9.74, 18.87], [1.95, 11.69, 18.9], [3.9, 9.74, 18.9], [0.0, 7.8, 20.84], [1.94, 9.74, 20.84], [1.95, 7.79, 22.81], [3.89, 9.74, 22.8], [1.95, 9.74, 22.85], [0.0, 7.79, 24.59], [1.92, 9.75, 24.75], [3.89, 15.58, 6.78], [1.96, 13.64, 6.98], [0.01, 11.69, 8.69], [3.89, 13.63, 8.73], [1.95, 15.58, 8.73], [1.95, 13.64, 10.71], [3.89, 11.69, 10.7], [0.0, 13.64, 12.64], [1.95, 11.69, 12.64], [0.0, 11.69, 12.67], [1.95, 13.64, 14.44], [0.0, 11.69, 14.62], [1.95, 13.64, 16.91], [0.0, 11.69, 17.1], [1.95, 13.64, 18.87], [1.95, 15.58, 18.9], [3.9, 13.64, 18.9], [3.9, 11.69, 20.84], [1.95, 13.63, 20.83], [1.95, 11.69, 22.8], [0.0, 13.63, 22.8], [1.95, 13.64, 22.85], [3.89, 11.69, 24.58], [1.96, 13.65, 24.74], [3.89, 19.48, 6.78], [1.96, 17.54, 6.98], [0.01, 15.59, 8.69], [3.89, 17.53, 8.73], [1.95, 19.48, 8.73], [1.95, 17.53, 10.71], [3.89, 15.58, 10.7], [0.0, 17.53, 12.64], [1.95, 15.58, 12.64], [0.0, 15.58, 12.67], [1.95, 17.53, 14.44], [0.0, 15.58, 14.62], [1.95, 17.53, 16.91], [0.0, 15.58, 17.1], [1.95, 17.53, 18.87], [1.95, 19.48, 18.9], [3.9, 17.53, 18.9], [3.9, 15.58, 20.84], [1.95, 17.54, 20.83], [1.95, 15.58, 22.78], [0.0, 17.54, 22.8], [1.95, 17.53, 22.85], [3.9, 15.58, 24.57], [1.96, 17.52, 24.74], [3.04, 13.63, 49.22], [1.09, 14.69, 47.7], [1.09, 12.51, 46.19], [3.04, 13.56, 43.08], [1.1, 14.63, 41.56], [1.09, 12.44, 40.03], [3.04, 13.56, 36.96], [1.1, 14.63, 35.44], [1.09, 12.44, 33.91], [3.03, 13.48, 30.82], [1.08, 14.53, 29.31], [1.1, 12.36, 27.77], [1.09, 10.38, 49.22], [3.04, 11.44, 47.7], [3.04, 9.26, 46.19], [1.1, 10.31, 43.08], [3.04, 11.38, 41.56], [3.04, 9.2, 40.03], [1.1, 10.31, 36.96], [3.04, 11.38, 35.44], [3.04, 9.2, 33.91], [1.09, 10.23, 30.83], [3.04, 11.27, 29.3], [3.04, 9.11, 27.76], [3.04, 7.14, 49.22], [1.09, 8.19, 47.7], [1.09, 6.01, 46.19], [3.04, 7.07, 43.08], [1.1, 8.13, 41.56], [1.09, 5.95, 40.03], [3.04, 7.07, 36.96], [1.1, 8.13, 35.44], [1.09, 5.95, 33.91], [3.03, 6.99, 30.83], [1.08, 8.04, 29.3], [1.08, 5.87, 27.76], [1.09, 3.89, 49.22], [3.04, 4.95, 47.7], [3.04, 2.77, 46.19], [1.1, 3.82, 43.08], [3.04, 4.89, 41.56], [3.04, 2.7, 40.03], [1.1, 3.82, 36.96], [3.04, 4.89, 35.44], [3.04, 2.7, 33.91], [1.09, 3.75, 30.82], [3.04, 4.82, 29.3], [3.04, 2.63, 27.75], [3.04, 0.64, 49.22], [1.09, 1.7, 47.7], [1.09, 19.0, 46.19], [3.04, 0.57, 43.08], [1.1, 1.64, 41.56], [1.09, 18.94, 40.03], [3.04, 0.57, 36.96], [1.1, 1.64, 35.44], [1.09, 18.94, 33.91], [3.04, 0.52, 30.81], [1.08, 1.59, 29.29], [1.1, 18.86, 27.75], [1.09, 16.88, 49.22], [3.04, 17.93, 47.7], [3.04, 15.75, 46.19], [1.1, 16.81, 43.08], [3.04, 17.87, 41.56], [3.04, 15.69, 40.03], [1.1, 16.81, 36.96], [3.04, 17.87, 35.44], [3.04, 15.69, 33.91], [1.09, 16.74, 30.81], [3.05, 17.81, 29.29], [3.03, 15.6, 27.77]], "largest_force_eV_per_A": 0.059}, "notes_on_the_results": {"warnings": ["In r²SCAN's narrower gaps the two crystals' bands overlap, so charge that passes between them may make the offsets too small."]}, "run_times": ["structure search with the learned potential PET-MAD and D3 (192 atoms): 241 s on 16 vCPUs (Intel Xeon).", "r²SCAN+rVV10 potentials and edges of a bulk crystal in our DFT code, 2 runs (3 to 12 atoms): 3 to 9 s each on 16 vCPUs (AMD EPYC).", "HSE06 band edges of a bulk crystal in our DFT code, 2 runs (3 to 12 atoms): 6 to 14 s each on 16 vCPUs (AMD EPYC).", "r²SCAN+rVV10 relaxation of a slab in our DFT code, 3 runs (72 to 192 atoms): 179 to 3,368 s each on 16 vCPUs (Intel Xeon).", "r²SCAN+rVV10 single point of a slab in our DFT code, 3 runs (72 to 192 atoms): 182 to 1,517 s each on 16 vCPUs (Intel Xeon)."]}